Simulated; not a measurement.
{"formula": "Ti2Nb4Ge5", "space_group": "Ibam", "property": "orbital make-up of the electronic states", "method": {"name": "r²SCAN, with Löwdin's projections of the states", "program": "our DFT code", "known_error": "In our tests on 61 crystals, our DFT code and VASP agreed within 0.05 eV on a centre and 1 point on a share nine times in ten, but another choice of orbitals often changes a share by 10 to 60% of itself, and typically moves a centre by 0.1 eV, or by 0.3 for an early metal's d and 0.7 for a metal's p."}, "notes": ["Our DFT code projects the states on free atoms' orbitals, made orthogonal by Löwdin's method, and our own script averages over energy, so counts and shares are approximate.", "A shell's centre is the mean energy of the middle 80% of its filled states, over all its element's atoms, and its marks are the means around their 10% and 90% points. Its count includes its share of the bonds, so a formally empty shell has one too.", "Energies are from the Fermi level, and states are counted down to −17 eV. A shell may have gaps between its marks, so its centre is a mean and needn't be a level. Weight in a distant band can pull a mark far out, and the centre too.", "Densities of states are of both spins, and are converged to about 5%, except beside narrow peaks and in dips. Those at the Fermi level are averaged over about 0.1 eV, so beside a steep edge they take in its tail.", "The rest of the states lies in shells that aren't named, such as most elements' outer s, or in no orbital, as between the atoms. Most metals' empty p shells aren't projected on, so their neighbours' counts and shares take in part of that weight."], "structure": {"cell": {"a": 8.005, "b": 17.066, "c": 5.208}, "sites": [["Ti", "8g", 0, 0.3089, 0.25], ["Nb", "8j", 0.111, 0.1438, 0], ["Nb", "8j", 0.2451, 0.4343, 0], ["Ge", "4a", 0, 0, 0.25], ["Ge", "8j", 0.0934, 0.5675, 0], ["Ge", "8j", 0.2049, 0.7843, 0]], "relaxed_in": "r²SCAN", "starting_structure": "a guess, made by putting other elements into another crystal's structure, and relaxing or resizing it with learned potentials"}, "values": {"filled_shells": {"Ti 3d": {"electrons_per_atom": 3.0, "centre_eV": -1.85, "lower_mark_eV": -5.2, "upper_mark_eV": -0.4}, "Nb 4d": {"electrons_per_atom": 4.3, "centre_eV": -2.47, "lower_mark_eV": -6.4, "upper_mark_eV": -0.5}, "Ge 4s": {"electrons_per_atom": 1.3, "centre_eV": -9.38, "lower_mark_eV": -11.3, "upper_mark_eV": -5.6}, "Ge 4p": {"electrons_per_atom": 2.9, "centre_eV": -3.58, "lower_mark_eV": -6.7, "upper_mark_eV": -1.7}}, "states_at_the_fermi_level_per_eV_per_atom": 0.45, "mean_states_per_eV_per_atom_in_ranges_from_the_fermi_level": {"−1.5 to 0 eV": 0.53, "−0.3 to 0 eV": 0.47, "0 to 0.3 eV": 0.43, "0 to 1.5 eV": 0.63}, "shares_at_the_fermi_level_percent": {"Nb 4d": 62, "Ti 3d": 25, "Ge 4p": 8, "Ge 4s": 1, "the rest": 4}, "states_at_the_fermi_level_per_eV_per_atom_of_its_element": {"Ti 3d": 0.63, "Nb 4d": 0.76, "Ge 4s": 0.011, "Ge 4p": 0.083}}, "ground_state": {"method": "r²SCAN", "program": "our DFT code", "energy_above_hull_meV_per_atom": 13, "magnetic_order": "none"}, "notes_on_the_results": {"notes": ["Within 1.5 eV of the Fermi level the density of states, per eV and atom and averaged over about 0.1 eV, is highest (0.83) at +1.30 eV. Within 1.5 eV of the Fermi level it is lowest (0.33) at −1.30 eV."]}, "run_times": {"this_property": ["Our DFT code, r²SCAN single point with density of states (22 atoms, 7×7×7 k-mesh, 13×13×13 k-mesh for the density of states): 3.8 min on 16 vCPUs (Intel Xeon)."]}}